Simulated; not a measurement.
{"material": "P3₁21 GeO₂(10-11) on P4₂/nmc HfO₂(100)", "family": "junctions of semiconductors and insulators", "design": {"substrate": "HfO2 P4_2/nmc", "film": "GeO2 P3_121", "fit": 1}, "method": "One abrupt interface between two stoichiometric slabs in vacuum, at 0 K, with the film strained to the substrate. Indices are on the axes of each space group's standard setting. Each crystal was relaxed beforehand in r²SCAN+rVV10 in VASP. The learned potential PET-MAD ranked its faces and endings, and with D3 chose the arrangement, and but for magnetic metals and some other magnets set the film's thinning and inner displacements and each slab's far face, which DFT holds as they are. r²SCAN+rVV10 in our DFT code (PAW, 480 eV, dipole correction) relaxed up to 6 Å on each side of the interface, and the same atoms of each slab alone, for up to three pairs of endings. The values are those of the pair with the highest work of separation less the cost of its two cuts, which is the potential's less what the bare slabs gain in DFT. That pair's bare film is then compared, by its shape, with a table, made once beforehand, of the substrates that this library's calculations relaxed for the same cut of its face. Here the most like of them lies clearly above the lowest in a cell that tiles this one, of those with no more paired anions. So the film is also started from that lowest slab, strained to fit, and relaxed and run in the same way as the search's. It ends 0.34 J/m² lower, so the work of separation, the film's bare levels and the dipole are that film's. The field that carries the film's band edges to the interface in the joined cell is still fitted with the search's own film. Band edges are those of the unstrained bulk crystals in HSE06, plus any spin–orbit shift, lined up by the atoms' potentials in each slab's middle, and followed to the interface along any field there. The spin–orbit shifts of HfO₂ and GeO₂ are from r²SCAN in VASP.", "check_against_measurements": {"summary": "The valence offsets were compared with published measurements on 103 pairs, whatever face was measured, and the conduction offsets on 40, many of them derived from measured gaps. They were 0.91 and 0.93 eV off (root mean square). Half of the valence offsets were within 0.38 eV, but 19 missed by over 1 eV, and the worst by 3.9 eV. Sorted afterwards, those with a face that is said to be made neutral by a partly filled plane, or with a warning of a field, did no better than predicting no change, and those with a gap of over 6 eV were about 1.2 eV off. The work and the dipole are unchecked. About a fifth of the library was added after this comparison: most of its magnets, ordered alloys and semimetals, every crystal of over 24 atoms, and those with Pr, Nd or a noble gas.", "properties": {"valence offset": {"bar": "missed, with a mean error in a change of 0.92 eV, against a bar of 0.35 and 1.76 for predicting no change", "least_change_taken_as_resolved": "0.95 eV"}, "conduction offset": {"bar": "missed, with a mean error in a change of 0.70 eV, against a bar of 0.35 and 1.42 for predicting no change", "least_change_taken_as_resolved": "0.95 eV"}}}, "warnings": ["Nothing tests how far the two crystals would react in time, or whether this interface could be grown. Other faces, endings or oxygen contents can give very different values."], "caution": "Some of these results are doubtful; see the notes after them.", "substrate": {"formula": "HfO2", "space_group": "P4_2/nmc", "lattice_lengths_A": [3.564, 3.564, 5.152], "face": "(100)", "cells_in_the_ending": 1, "outer_planes_before_relaxing": "HfO₂, HfO₂ at 1.8 Å", "on_the_relaxed_bare_face": "each element's outermost atom lies at a depth of 0.0 Å for O and 0.3 Å for Hf", "hse06_gap_eV": 6.3, "r2scan_rvv10_gap_without_spin_orbit_coupling_eV": 5.16, "spin_orbit_coupling_included": true, "bare_ionisation_energy_eV": 7.19, "bare_electron_affinity_eV": 0.88}, "film": {"formula": "GeO2", "space_group": "P3_121", "lattice_lengths_A": [4.927, 4.927, 5.651], "face": "(10-11)", "cells_in_the_ending": 1, "outer_planes_before_relaxing": "O, GeO at 0.9 Å, GeO₂ at 1.3 Å, GeO at 1.8 Å", "on_the_relaxed_bare_face": "each element's outermost atom lies at a depth of 0.0 Å for O and 1.1 Å for Ge", "note": "The lattice lengths are the unstrained crystal's, and the bare levels the strained film's.", "hse06_gap_eV": 5.43, "r2scan_rvv10_gap_without_spin_orbit_coupling_eV": 4.14, "spin_orbit_coupling_included": true, "bare_ionisation_energy_eV": 9.45, "bare_electron_affinity_eV": 4.02}, "fit": "2 cells of GeO₂(10-11) on 4 of HfO₂(100), with [1-210] along [001], in 73.5 Å² and 240 atoms; the film is strained by +4.6% and +0.7% in the plane and −0.9% along its normal", "values": {"valence_offset_eV": -0.9, "conduction_offset_eV": -1.77, "work_of_separation_J_per_m2": 1.47, "shortest_distance_across_A": 1.75, "interface_dipole_eV": 1.37, "alignment": "staggered (type II), with the lower conduction edge in GeO₂ and the higher valence edge in HfO₂"}, "standard_errors": {}, "definitions": {"valence_offset_eV": "The film's valence edge less the substrate's.", "conduction_offset_eV": "The film's conduction edge less the substrate's.", "work_of_separation_J_per_m2": "The energy to part the interface into two relaxed slabs, with the film still strained.", "shortest_distance_across_A": "The shortest distance between an atom of the substrate and one of the film.", "interface_dipole_eV": "How far joining raises the film's levels against the substrate's, from where a common vacuum level puts them."}, "search": ["the learned potential PET-MAD, with D3's dispersion, relaxed 32 placings, and has a work of separation of 1.80 J/m² for this one, against its own bare slabs", "HfO₂ ends, before relaxing and in one cell of its face, in HfO₂, HfO₂ at 1.8 Å", "GeO₂ ends, before relaxing and in one cell of its face, in O, GeO at 0.9 Å, GeO₂ at 1.3 Å, GeO at 1.8 Å", "GeO₂ is chiral, and the search may have laid it in either hand"], "other_endings": [], "bonding": "shortest distance across 1.75 Å (Ge–O, the film's atom first); contacts within 1.17 times their covalent radii and 0.7 Å of both atoms' shortest: Ge–O 2.7 per nm² at 1.75 Å, O–Hf 4.1 per nm² at 2.00–2.47 Å", "structure": {"cell_A": [[0.0, 5.152, 0.0], [-14.257, 0.0, 0.0], [0.0, 0.0, 53.76]], "symbols": "Hf O O Hf O O Hf O O Hf O O Hf O O Hf O O Hf O O Hf O O Hf O O Hf O O Hf O O Hf O O Hf O O Hf O O Hf O O Hf O O Hf O O Hf O O Hf O O Hf O O Hf O O Hf O O Hf O O Hf O O Hf O O Hf O O Hf O O Hf O O Hf O O Hf O O Hf O O Hf O O Hf O O Hf O O Hf O O Hf O O Hf O O Hf O O Hf O O Hf O O Hf O O Hf O O Hf O O Hf O O O O Ge O Ge O Ge O O O O Ge O Ge O Ge O O O O Ge O Ge O Ge O O O O Ge O Ge O Ge O O O O Ge O Ge O Ge O O O O Ge O Ge O Ge O O O O Ge O Ge O Ge O O O O Ge O Ge O Ge O O O O Ge O Ge O Ge O O O O Ge O Ge O Ge O O O O Ge O Ge O Ge O O O O Ge O Ge O Ge O O", "substrate_atoms": 132, "positions_from_the_learned_potential_A": [[-10.69, 2.05, 7.65], [-8.91, 0.91, 7.31], [-8.91, 3.34, 7.38], [-8.91, 4.68, 8.92], [-10.69, 0.69, 9.16], [-10.69, 3.31, 9.21], [-10.69, 2.52, 11.14], [-8.91, 1.57, 11.13], [-8.91, 4.14, 10.98], [-8.91, 0.0, 12.82], [-10.69, 1.04, 12.82], [-10.69, 3.61, 12.82], [-10.69, 2.58, 14.6], [-8.91, 1.54, 14.6], [-8.91, 4.11, 14.6], [-8.91, 0.0, 16.38], [-10.69, 1.04, 16.38], [-10.69, 3.61, 16.38], [-10.69, 2.58, 18.16], [-8.91, 1.54, 18.16], [-8.91, 4.11, 18.16], [-8.91, 0.0, 19.94], [-10.69, 1.04, 19.94], [-10.69, 3.61, 19.94], [-10.73, 2.63, 21.77], [-8.92, 1.5, 21.8], [-8.96, 4.08, 21.65], [-8.94, 0.08, 23.41], [-10.81, 1.1, 23.46], [-10.53, 3.7, 23.72], [-10.75, 2.24, 25.3], [-8.9, 1.18, 25.15], [-8.7, 3.44, 26.22], [-7.13, 2.05, 7.65], [-5.35, 0.91, 7.31], [-5.35, 3.34, 7.38], [-5.35, 4.68, 8.92], [-7.13, 0.69, 9.16], [-7.13, 3.31, 9.21], [-7.13, 2.52, 11.14], [-5.35, 1.57, 11.13], [-5.35, 4.14, 10.98], [-5.35, 0.0, 12.82], [-7.13, 1.04, 12.82], [-7.13, 3.61, 12.82], [-7.13, 2.58, 14.6], [-5.35, 1.54, 14.6], [-5.35, 4.11, 14.6], [-5.35, 0.0, 16.38], [-7.13, 1.04, 16.38], [-7.13, 3.61, 16.38], [-7.13, 2.58, 18.16], [-5.35, 1.54, 18.16], [-5.35, 4.11, 18.16], [-5.35, 0.0, 19.94], [-7.13, 1.04, 19.94], [-7.13, 3.61, 19.94], [-7.13, 2.63, 21.76], [-5.28, 1.61, 21.75], [-5.55, 4.2, 21.8], [-5.2, 0.06, 23.63], [-7.03, 1.04, 23.47], [-7.63, 3.52, 23.61], [-7.1, 2.39, 25.17], [-5.27, 1.35, 25.29], [-5.52, 3.8, 25.02], [-3.56, 2.05, 7.65], [-1.78, 0.91, 7.31], [-1.78, 3.34, 7.38], [-1.78, 4.68, 8.92], [-3.56, 0.69, 9.16], [-3.57, 3.31, 9.21], [-3.56, 2.52, 11.14], [-1.78, 1.57, 11.13], [-1.78, 4.14, 10.98], [-1.78, 0.0, 12.82], [-3.56, 1.04, 12.82], [-3.56, 3.61, 12.82], [-3.56, 2.58, 14.6], [-1.78, 1.54, 14.6], [-1.78, 4.11, 14.6], [-1.78, 0.0, 16.38], [-3.56, 1.04, 16.38], [-3.56, 3.61, 16.38], [-3.56, 2.58, 18.16], [-1.78, 1.54, 18.16], [-1.78, 4.11, 18.16], [-1.78, 0.0, 19.94], [-3.56, 1.04, 19.94], [-3.56, 3.61, 19.94], [-3.5, 2.55, 21.7], [-1.76, 1.51, 21.62], [-1.75, 4.08, 21.74], [-1.74, 4.95, 23.57], [-3.35, 1.13, 23.62], [-3.59, 3.73, 23.42], [-3.67, 2.67, 25.2], [-1.92, 1.32, 26.01], [-1.69, 3.67, 25.1], [-0.0, 2.05, 7.65], [-12.48, 0.91, 7.31], [-12.48, 3.34, 7.38], [-12.47, 4.68, 8.92], [-14.26, 0.69, 9.16], [-0.0, 3.31, 9.21], [-14.25, 2.52, 11.14], [-12.47, 1.57, 11.13], [-12.48, 4.14, 10.98], [-12.47, 0.0, 12.82], [0.0, 1.04, 12.82], [0.0, 3.61, 12.82], [0.0, 2.58, 14.6], [-12.47, 1.54, 14.6], [-12.47, 4.11, 14.6], [-12.47, 0.0, 16.38], [0.0, 1.04, 16.38], [0.0, 3.61, 16.38], [0.0, 2.58, 18.16], [-12.47, 1.54, 18.16], [-12.47, 4.11, 18.16], [-12.47, 0.0, 19.94], [0.0, 1.04, 19.94], [0.0, 3.61, 19.94], [-14.25, 2.55, 21.68], [-12.5, 1.62, 21.62], [-12.32, 4.19, 21.78], [-12.43, 4.91, 23.8], [-0.15, 1.07, 23.68], [-14.12, 3.61, 23.46], [-14.19, 2.46, 25.22], [-12.53, 1.15, 25.3], [-12.49, 3.61, 25.36], [-3.96, 1.48, 46.45], [-1.8, 4.71, 45.75], [-5.89, 4.26, 44.39], [-14.2, 2.63, 45.2], [-3.18, 0.6, 45.3], [-13.32, 0.02, 44.66], [-0.53, 4.21, 44.74], [-4.22, 4.61, 44.3], [-2.44, 1.43, 43.86], [-1.01, 4.08, 43.04], [-13.33, 1.99, 42.44], [-3.07, 1.37, 42.26], [-4.53, 2.35, 42.05], [-0.5, 3.0, 41.81], [-3.41, 4.97, 41.53], [-4.78, 3.94, 41.41], [-1.75, 1.96, 41.25], [-14.2, 3.95, 40.47], [-5.32, 3.95, 39.77], [-3.61, 1.9, 38.98], [-0.49, 3.88, 38.8], [-1.97, 4.8, 38.6], [-4.93, 2.91, 38.43], [-0.8, 2.24, 38.3], [-2.25, 1.29, 38.07], [-13.42, 4.53, 37.87], [-4.49, 3.95, 37.1], [-2.74, 1.37, 36.39], [-1.02, 4.48, 35.61], [-5.03, 3.88, 35.43], [-13.64, 2.22, 35.22], [-2.34, 0.34, 35.05], [-5.34, 2.24, 34.92], [-13.92, 3.86, 34.7], [-3.7, 4.53, 34.49], [-1.9, 1.38, 33.72], [-0.15, 3.95, 33.02], [-5.57, 4.41, 32.28], [-2.44, 1.27, 32.06], [-3.9, 2.19, 31.84], [-14.03, 2.89, 31.68], [-2.74, 4.78, 31.58], [-4.2, 3.84, 31.36], [-1.12, 1.92, 31.11], [-13.59, 3.79, 30.25], [-4.69, 3.93, 29.68], [-3.09, 1.72, 28.77], [-14.08, 4.03, 28.6], [-1.25, 5.03, 28.54], [-4.36, 2.89, 28.34], [-0.28, 2.56, 27.62], [-1.71, 1.36, 27.75], [-5.93, 2.24, 27.8], [-3.65, 3.6, 26.96], [-11.09, 4.06, 46.45], [-8.93, 2.13, 45.75], [-13.02, 1.68, 44.39], [-7.07, 0.05, 45.2], [-10.3, 3.18, 45.3], [-6.19, 2.6, 44.66], [-7.66, 1.63, 44.74], [-11.35, 2.03, 44.3], [-9.57, 4.01, 43.86], [-8.14, 1.51, 43.04], [-6.2, 4.57, 42.44], [-10.2, 3.95, 42.26], [-11.66, 4.92, 42.05], [-7.62, 0.43, 41.81], [-10.54, 2.4, 41.53], [-11.91, 1.36, 41.41], [-8.88, 4.53, 41.25], [-7.08, 1.38, 40.47], [-12.45, 1.37, 39.77], [-10.74, 4.48, 38.98], [-7.62, 1.3, 38.8], [-9.1, 2.22, 38.6], [-12.06, 0.34, 38.43], [-7.92, 4.81, 38.3], [-9.38, 3.86, 38.07], [-6.29, 1.96, 37.87], [-11.62, 1.38, 37.1], [-9.86, 3.95, 36.39], [-8.15, 1.9, 35.61], [-12.16, 1.3, 35.43], [-6.51, 4.8, 35.22], [-9.47, 2.91, 35.05], [-12.46, 4.81, 34.92], [-6.79, 1.29, 34.7], [-10.83, 1.96, 34.49], [-9.03, 3.95, 33.72], [-7.28, 1.37, 33.02], [-12.7, 1.92, 32.29], [-9.58, 3.88, 32.06], [-11.05, 4.81, 31.86], [-6.87, 0.28, 31.73], [-9.88, 2.23, 31.58], [-11.34, 1.3, 31.38], [-8.26, 4.55, 31.13], [-6.33, 1.26, 30.38], [-11.93, 1.36, 29.75], [-10.18, 4.54, 28.62], [-7.1, 1.42, 28.83], [-8.47, 2.49, 28.91], [-11.41, 0.58, 28.28], [-7.41, 5.07, 28.02], [-8.73, 3.91, 27.9], [-12.83, 4.84, 27.73], [-10.84, 1.82, 27.24]], "relaxed_positions_A": [[-10.69, 2.05, 7.65], [-8.91, 0.91, 7.31], [-8.91, 3.34, 7.38], [-8.91, 4.68, 8.92], [-10.69, 0.69, 9.16], [-10.69, 3.31, 9.21], [-10.69, 2.52, 11.14], [-8.91, 1.57, 11.13], [-8.91, 4.14, 10.98], [-8.91, 0.0, 12.82], [-10.69, 1.04, 12.82], [-10.69, 3.61, 12.82], [-10.69, 2.58, 14.6], [-8.91, 1.54, 14.6], [-8.91, 4.11, 14.6], [-8.91, 0.0, 16.38], [-10.69, 1.04, 16.38], [-10.69, 3.61, 16.38], [-10.69, 2.58, 18.16], [-8.91, 1.54, 18.16], [-8.91, 4.11, 18.16], [-8.91, 0.0, 19.94], [-10.69, 1.04, 19.94], [-10.69, 3.61, 19.94], [-10.72, 2.63, 21.76], [-8.92, 1.51, 21.8], [-8.96, 4.08, 21.65], [-8.94, 0.07, 23.41], [-10.81, 1.08, 23.46], [-10.52, 3.69, 23.72], [-10.76, 2.22, 25.28], [-8.91, 1.19, 25.15], [-8.68, 3.45, 26.22], [-7.13, 2.05, 7.65], [-5.35, 0.91, 7.31], [-5.35, 3.34, 7.38], [-5.35, 4.68, 8.92], [-7.13, 0.69, 9.16], [-7.13, 3.31, 9.21], [-7.13, 2.52, 11.14], [-5.35, 1.57, 11.13], [-5.35, 4.14, 10.98], [-5.35, 0.0, 12.82], [-7.13, 1.04, 12.82], [-7.13, 3.61, 12.82], [-7.13, 2.58, 14.6], [-5.35, 1.54, 14.6], [-5.35, 4.11, 14.6], [-5.35, 0.0, 16.38], [-7.13, 1.04, 16.38], [-7.13, 3.61, 16.38], [-7.13, 2.58, 18.16], [-5.35, 1.54, 18.16], [-5.35, 4.11, 18.16], [-5.35, 0.0, 19.94], [-7.13, 1.04, 19.94], [-7.13, 3.61, 19.94], [-7.12, 2.63, 21.76], [-5.27, 1.61, 21.76], [-5.56, 4.2, 21.8], [-5.2, 0.07, 23.63], [-7.04, 1.03, 23.47], [-7.63, 3.52, 23.61], [-7.11, 2.38, 25.16], [-5.28, 1.34, 25.29], [-5.51, 3.78, 25.01], [-3.56, 2.05, 7.65], [-1.78, 0.91, 7.31], [-1.78, 3.34, 7.38], [-1.78, 4.68, 8.92], [-3.56, 0.69, 9.16], [-3.57, 3.31, 9.21], [-3.56, 2.52, 11.14], [-1.78, 1.57, 11.13], [-1.78, 4.14, 10.98], [-1.78, 0.0, 12.82], [-3.56, 1.04, 12.82], [-3.56, 3.61, 12.82], [-3.56, 2.58, 14.6], [-1.78, 1.54, 14.6], [-1.78, 4.11, 14.6], [-1.78, 0.0, 16.38], [-3.56, 1.04, 16.38], [-3.56, 3.61, 16.38], [-3.56, 2.58, 18.16], [-1.78, 1.54, 18.16], [-1.78, 4.11, 18.16], [-1.78, 0.0, 19.94], [-3.56, 1.04, 19.94], [-3.56, 3.61, 19.94], [-3.49, 2.54, 21.69], [-1.76, 1.5, 21.63], [-1.75, 4.07, 21.73], [-1.74, 4.93, 23.56], [-3.34, 1.12, 23.63], [-3.59, 3.73, 23.41], [-3.68, 2.67, 25.19], [-1.87, 1.3, 26.02], [-1.7, 3.65, 25.09], [-0.0, 2.05, 7.65], [-12.48, 0.91, 7.31], [-12.48, 3.34, 7.38], [-12.47, 4.68, 8.92], [-14.26, 0.69, 9.16], [-0.0, 3.31, 9.21], [-14.25, 2.52, 11.14], [-12.47, 1.57, 11.13], [-12.48, 4.14, 10.98], [-12.47, 0.0, 12.82], [0.0, 1.04, 12.82], [0.0, 3.61, 12.82], [0.0, 2.58, 14.6], [-12.47, 1.54, 14.6], [-12.47, 4.11, 14.6], [-12.47, 0.0, 16.38], [0.0, 1.04, 16.38], [0.0, 3.61, 16.38], [0.0, 2.58, 18.16], [-12.47, 1.54, 18.16], [-12.47, 4.11, 18.16], [-12.47, 0.0, 19.94], [0.0, 1.04, 19.94], [0.0, 3.61, 19.94], [-14.24, 2.54, 21.67], [-12.5, 1.61, 21.62], [-12.33, 4.18, 21.79], [-12.45, 4.9, 23.8], [-0.14, 1.04, 23.68], [-14.14, 3.59, 23.46], [-14.2, 2.44, 25.21], [-12.53, 1.13, 25.31], [-12.5, 3.59, 25.35], [-3.96, 1.48, 46.43], [-1.8, 4.71, 45.73], [-5.89, 4.26, 44.38], [-14.2, 2.63, 45.19], [-3.17, 0.6, 45.28], [-13.32, 0.02, 44.64], [-0.53, 4.21, 44.72], [-4.22, 4.61, 44.29], [-2.44, 1.43, 43.84], [-1.01, 4.08, 43.02], [-13.33, 1.99, 42.43], [-3.07, 1.37, 42.24], [-4.53, 2.35, 42.04], [-0.49, 3.0, 41.79], [-3.41, 4.97, 41.51], [-4.78, 3.94, 41.4], [-1.75, 1.96, 41.23], [-14.2, 3.95, 40.45], [-5.32, 3.95, 39.75], [-3.61, 1.9, 38.96], [-0.49, 3.88, 38.79], [-1.97, 4.8, 38.58], [-4.93, 2.91, 38.41], [-0.79, 2.24, 38.28], [-2.25, 1.29, 38.05], [-13.42, 4.53, 37.85], [-4.49, 3.95, 37.08], [-2.73, 1.37, 36.37], [-1.02, 4.48, 35.59], [-5.03, 3.88, 35.41], [-13.64, 2.22, 35.2], [-2.34, 0.34, 35.03], [-5.33, 2.24, 34.9], [-13.92, 3.86, 34.68], [-3.7, 4.53, 34.48], [-1.9, 1.38, 33.7], [-0.15, 3.95, 33.0], [-5.56, 4.4, 32.27], [-2.43, 1.27, 32.04], [-3.9, 2.19, 31.85], [-14.02, 2.88, 31.67], [-2.73, 4.77, 31.56], [-4.19, 3.83, 31.35], [-1.11, 1.92, 31.1], [-13.57, 3.81, 30.26], [-4.7, 3.92, 29.68], [-3.09, 1.7, 28.78], [-14.06, 4.02, 28.61], [-1.22, 5.03, 28.56], [-4.35, 2.88, 28.33], [-0.27, 2.55, 27.66], [-1.69, 1.35, 27.77], [-5.92, 2.22, 27.8], [-3.64, 3.59, 26.96], [-11.09, 4.06, 46.43], [-8.93, 2.13, 45.73], [-13.01, 1.68, 44.38], [-7.07, 0.05, 45.19], [-10.3, 3.18, 45.28], [-6.19, 2.59, 44.64], [-7.66, 1.63, 44.72], [-11.35, 2.03, 44.29], [-9.57, 4.01, 43.84], [-8.14, 1.5, 43.02], [-6.2, 4.57, 42.43], [-10.2, 3.95, 42.24], [-11.66, 4.92, 42.04], [-7.62, 0.43, 41.79], [-10.54, 2.4, 41.51], [-11.91, 1.36, 41.4], [-8.88, 4.53, 41.23], [-7.07, 1.38, 40.45], [-12.45, 1.37, 39.75], [-10.74, 4.48, 38.96], [-7.62, 1.3, 38.79], [-9.1, 2.22, 38.58], [-12.06, 0.34, 38.41], [-7.92, 4.81, 38.28], [-9.38, 3.86, 38.05], [-6.29, 1.96, 37.85], [-11.61, 1.38, 37.08], [-9.86, 3.95, 36.37], [-8.15, 1.9, 35.59], [-12.16, 1.3, 35.41], [-6.51, 4.8, 35.2], [-9.47, 2.91, 35.03], [-12.46, 4.81, 34.9], [-6.79, 1.29, 34.68], [-10.83, 1.96, 34.48], [-9.03, 3.95, 33.7], [-7.27, 1.37, 33.0], [-12.7, 1.91, 32.29], [-9.57, 3.87, 32.04], [-11.04, 4.8, 31.86], [-6.86, 0.28, 31.71], [-9.87, 2.22, 31.58], [-11.34, 1.29, 31.38], [-8.25, 4.54, 31.12], [-6.32, 1.27, 30.38], [-11.93, 1.36, 29.75], [-10.15, 4.56, 28.64], [-7.1, 1.41, 28.83], [-8.47, 2.46, 28.91], [-11.39, 0.59, 28.28], [-7.38, 5.04, 28.06], [-8.72, 3.89, 27.91], [-12.8, 4.82, 27.74], [-10.83, 1.82, 27.24]], "largest_force_eV_per_A": 0.021}, "notes_on_the_results": {"warnings": ["Alone, the slab of GeO₂ has states deep in its gap, as a face that isn't fully reconstructed does. Its bare levels, the dipole and the work may therefore be far from a real surface's, and so may the line-up where the crystals hardly bond.", "Alone, the slab of GeO₂ has rearranged, moving an atom of O by 2.0 Å. Its bare levels are that slab's, and the work is measured against it.", "The joined cell is the search's own, and wasn't started again from the lower bare film, so it may not be the lowest. A lower one would have a higher work, and could have another line-up and dipole.", "The comparison with measurements had each search's own bare slabs and joined cell, so it doesn't test a work that is found this way."]}, "run_times": ["structure search with the learned potential PET-MAD and D3 (240 atoms): 1,393 s on 16 vCPUs (AMD EPYC).", "r²SCAN+rVV10 potentials and edges of a bulk crystal in our DFT code, 2 runs (6 to 9 atoms): 4 s each on 16 vCPUs (AMD EPYC).", "HSE06 band edges of a bulk crystal in our DFT code, 2 runs (6 to 9 atoms): 7 to 9 s each on 16 vCPUs (AMD EPYC).", "r²SCAN+rVV10 relaxation of a slab in our DFT code, 3 runs (108 to 240 atoms): 152 to 1,754 s each on 16 vCPUs (AMD EPYC).", "r²SCAN+rVV10 single point of a slab in our DFT code, 3 runs (108 to 240 atoms): 71 to 350 s each on 16 vCPUs (AMD EPYC).", "r²SCAN+rVV10 relaxation of the film that starts from the table's slab in our DFT code (108 atoms): 214 s on 16 vCPUs (Intel Xeon).", "r²SCAN+rVV10 single point of the film that starts from the table's slab in our DFT code (108 atoms): 147 s on 16 vCPUs (Intel Xeon).", "HSE06 band edges of HfO₂, at listed points and over the zone, in our DFT code (6 atoms): 7 s on 16 vCPUs (AMD EPYC).", "HSE06 band edges of GeO₂, at listed points and over the zone, in our DFT code (9 atoms): 12 s on 16 vCPUs (Intel Xeon)."]}